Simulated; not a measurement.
{"series": "Adsorption of the hydrides of C, N, O and F on AlN(10-10), with one NH₂ on each top Al and one H on each top N", "what_changes": "the element", "about": "These values are gathered from the members' own records, and the series may have further members that aren't given here. A pair of members is compared in the methods that have both. The methods disagree on it if two put it in opposite orders, each by more than any stated margin, and it's otherwise too close to tell if one is within that margin. Signs are counted likewise. A percentage is null where the mean size is within the margin. Agreement between methods doesn't show that they're right.", "quantities": [{"quantity": "adsorption energy, in eV", "methods_and_checks": ["Plane-wave PAW DFT, with one adsorbate in a periodic slab's cell. A learned potential proposed the poses, r²SCAN+rVV10 relaxed the best, and the other functionals took its lowest structure, which they relaxed again on metals and left as it was elsewhere, so another form may be lower in them. Each value is for the lowest structure found in which the adsorbate stays whole, counted from the clean slab and the free adsorbate, and is negative for binding. A member that reacted in every start, or in effect in its lowest structure, is missing. Reactions weren't searched for and no barrier was calculated, so a member with no remark on a lower product may be only metastable too. Members can also differ in their cell, as each one's coverage shows, and unlike surfaces in their slab's thickness and in how fully they're ended."], "members": [{"member": "NH3", "note": "1.1 per nm²; hydrogen-bonded; its class is unchecked against measurements", "r²SCAN+rVV10": -0.36, "rev-vdW-DF2": -0.32, "RPBE-D3": -0.34, "HSE06-D3": -0.36, "ωB97M-V": -0.34}, {"member": "H2O", "note": "1.1 per nm²; hydrogen-bonded; its class is unchecked against measurements", "r²SCAN+rVV10": -0.58, "rev-vdW-DF2": -0.49, "RPBE-D3": -0.54, "HSE06-D3": -0.53, "ωB97M-V": -0.53}], "agreement": {"margin": 0.05, "all methods": {"on_each_member's_sign": {"agree": 2, "disagree": 0}, "on_each_pair's_order": {"agree": 1, "disagree": 0}}, "rev-vdW-DF2 against r²SCAN+rVV10": {"on_each_member's_sign": {"agree": 2, "disagree": 0}, "on_each_pair's_order": {"agree": 1, "disagree": 0}, "mean_difference": 0.065, "mean_absolute_difference_as_percent_of_the_mean_size": 13.8, "mean_absolute_difference_in_changes_between_members_as_percent_of_their_mean_size": 22.7}, "RPBE-D3 against r²SCAN+rVV10": {"on_each_member's_sign": {"agree": 2, "disagree": 0}, "on_each_pair's_order": {"agree": 1, "disagree": 0}, "mean_difference": 0.03, "mean_absolute_difference_as_percent_of_the_mean_size": 6.4, "mean_absolute_difference_in_changes_between_members_as_percent_of_their_mean_size": 9.1}, "HSE06-D3 against r²SCAN+rVV10": {"on_each_member's_sign": {"agree": 2, "disagree": 0}, "on_each_pair's_order": {"agree": 1, "disagree": 0}, "mean_difference": 0.025, "mean_absolute_difference_as_percent_of_the_mean_size": 5.3, "mean_absolute_difference_in_changes_between_members_as_percent_of_their_mean_size": 22.7}, "ωB97M-V against r²SCAN+rVV10": {"on_each_member's_sign": {"agree": 2, "disagree": 0}, "on_each_pair's_order": {"agree": 1, "disagree": 0}, "mean_difference": 0.035, "mean_absolute_difference_as_percent_of_the_mean_size": 7.4, "mean_absolute_difference_in_changes_between_members_as_percent_of_their_mean_size": 13.6}}}]}